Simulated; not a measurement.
{"material": "I4/mcm Mo₂B(101) on Fm-3m PbSe(110)", "family": "metals on semiconductors and insulators", "design": {"substrate": "PbSe", "film": "Mo2B", "fit": 1}, "method": "One abrupt interface between two stoichiometric slabs in vacuum, at 0 K, with the film strained to the substrate. Indices are on the axes of each space group's standard setting. Each crystal was relaxed beforehand in r²SCAN+rVV10 in VASP. The learned potential PET-MAD ranked its faces and endings, and with D3 chose the arrangement, and but for magnetic metals and some other magnets set the film's thinning and inner displacements and each slab's far face, which DFT holds as they are. r²SCAN+rVV10 in our DFT code (PAW, 480 eV, dipole correction) relaxed up to 6 Å on each side of the interface, and the same atoms of each slab alone, for up to three pairs of endings. The values are those of the pair with the highest work of separation less the cost of its two cuts, which is the potential's less what the bare slabs gain in DFT. Band edges are those of the unstrained bulk crystals in HSE06, plus any spin–orbit shift, lined up by the atoms' potentials in each slab's middle, and followed to the interface along any field there. The spin–orbit shifts of PbSe are HSE06's own, on that build. They're how far the whole zone's edges move, against the mean potential, when the coupling is turned on.", "check_against_measurements": {"summary": "The barriers were compared with published measurements on 249 pairs, whatever face was measured and with a pair's two barriers related by its measured gap, and were 0.45 eV off for electrons and 0.53 for holes (root mean square), with the largest misses on wide gaps. Their differences between two substrates under one metal beat predicting none, though for electrons only narrowly without the gaps of over 5 eV, but those between two metals on one substrate didn't: they were 0.44 eV off against 0.38, though 70% of those measured at 0.2 eV or more had the right sign. The works were compared with those of 62 pairs, mostly from liquid drops on ceramics or glass and then raised by 28% (the median by which the solid metals' calculated surface energies exceed their liquids' measured surface tensions), and were 0.76 J/m² too high on average, most of all on nitrides, SiC and diamond, and their differences were worse than predicting none (1.04 against 0.54 J/m²). The dipole is unchecked. Where two metals' barriers were calculated to differ by 0.65 eV or more, the measured difference was typically a third of that, so a ranking of metals is the calculation's, and may not hold in real contacts. The 25 electron barriers that were calculated at 0.6 eV or less, with 1.5 eV or more for holes, were 0.5 eV too low on average. About a fifth of the library was added after this comparison: most of its magnets, ordered alloys and semimetals, every crystal of over 24 atoms, and those with Pr, Nd or a noble gas. Eleven electron barriers with those metals, seven of them Cr's, were then 0.77 eV off, or 0.43 without Cr on BN, which was 2.2 eV too low. Three more were stopped unfinished.", "properties": {"electron barrier": {"bar": "missed, with an error in a change of substrate of 0.63 eV, against a bar of 0.40 and 1.31 for predicting no change", "least_change_taken_as_resolved": "0.65 eV"}, "hole barrier": {"bar": "missed, with an error in a change of substrate of 0.80 eV, against a bar of 0.40 and 1.71 for predicting no change", "least_change_taken_as_resolved": "0.8 eV"}}, "failed": {"a barrier's change between two metals on one substrate": "an error of 0.44 eV, against a bar of 0.40 and 0.38 for predicting no change", "work of separation": "an error in a change of 1.04 J/m², against a bar of 0.45 and 0.54 for predicting no change"}}, "known_limit": "Against measurements of liquid metals on crystals with a gap, this method's works of separation did worse than predicting no change. They are those of ideal, clean faces, and can be many times the measured ones, above all on diamond, SiC and nitrides. Our DFT code often warns that a k-mesh, which is shifted off Γ, lacks the crystal's symmetry. For 107 bulk crystals with that warning, the HSE06 gaps were within 0.1 eV of VASP's. Its effect on the slabs is untested.", "warnings": ["Nothing tests how far the two crystals would react in time, or whether this interface could be grown. Other faces, endings or oxygen contents can give very different values."], "caution": "Some of these results are doubtful; see the notes after them.", "substrate": {"formula": "PbSe", "space_group": "Fm-3m", "lattice_lengths_A": [6.145, 6.145, 6.145], "face": "(110)", "cells_in_the_ending": 1, "outer_planes_before_relaxing": "PbSe, PbSe at 2.2 Å", "on_the_relaxed_bare_face": "each element's outermost atom lies at a depth of 0.0 Å for Se and 0.0 Å for Pb", "hse06_gap_eV": 0.15, "r2scan_rvv10_gap_without_spin_orbit_coupling_eV": 0.57, "spin_orbit_coupling_included": true, "bare_ionisation_energy_eV": 4.62, "bare_electron_affinity_eV": 4.47}, "film": {"formula": "Mo2B", "space_group": "I4/mcm", "lattice_lengths_A": [5.533, 5.533, 4.753], "face": "(101)", "cells_in_the_ending": 1, "outer_planes_before_relaxing": "MoB, Mo at 0.6 Å, MoB at 1.9 Å, Mo at 2.4 Å", "on_the_relaxed_bare_face": "each element's outermost atom lies at a depth of 0.0 Å for Mo and 0.2 Å for B", "note": "The lattice lengths are the unstrained crystal's, and the bare levels the strained film's.", "bare_work_function_eV": 4.12}, "fit": "4 cells of Mo₂B(101) on 3 of PbSe(110), with [10-1] along [1-1-2], in 80.1 Å² and 150 atoms; the film is strained by +3.2% and −3.8% in the plane and +0.3% along its normal", "values": {"electron_barrier_eV": null, "hole_barrier_eV": null, "work_of_separation_J_per_m2": 2.12, "shortest_distance_across_A": 2.38, "interface_dipole_eV": null}, "standard_errors": {"electron_barrier_eV": null, "hole_barrier_eV": null, "interface_dipole_eV": null}, "definitions": {"electron_barrier_eV": "The substrate's conduction edge less the Fermi level.", "hole_barrier_eV": "The Fermi level less the substrate's valence edge.", "work_of_separation_J_per_m2": "The energy to part the interface into two relaxed slabs, with the film still strained.", "shortest_distance_across_A": "The shortest distance between an atom of the substrate and one of the film.", "interface_dipole_eV": "How far joining raises the film's levels against the substrate's, from where a common vacuum level puts them.", "standard_errors": "Rough allowances for tied endings, a field in a slab, charge in r²SCAN's bands or a semimetal's gap on the k-mesh. They aren't statistical, and leave out the method's own error."}, "search": ["the learned potential PET-MAD, with D3's dispersion, relaxed 32 placings, and has a work of separation of 2.13 J/m² for this one", "PbSe ends, before relaxing and in one cell of its face, in PbSe, PbSe at 2.2 Å", "Mo₂B ends, before relaxing and in one cell of its face, in MoB, Mo at 0.6 Å, MoB at 1.9 Å, Mo at 2.4 Å"], "other_endings": [], "bonding": "shortest distance across 2.38 Å (B–Se, the film's atom first); contacts within 1.17 times their covalent radii and 0.7 Å of both atoms' shortest: B–Se 1.2 per nm² at 2.38 Å, Mo–Se 13.7 per nm² at 2.53–2.92 Å, B–Pb 3.7 per nm² at 2.58–2.67 Å, Mo–Pb 11.2 per nm² at 2.89–3.32 Å", "structure": {"cell_A": [[4.345, 6.145, 0.0], [-8.69, 6.145, 0.0], [0.0, 0.0, 50.4]], "symbols": "Pb Se Pb Se Pb Se Pb Se Pb Se Pb Se Pb Se Pb Se Pb Se Pb Se Pb Se Pb Se Pb Se Pb Se Pb Se Pb Se Pb Se Pb Se Pb Se Pb Se Pb Se Pb Se Pb Se Pb Se Pb Se Pb Se Pb Se Pb Se Pb Se Pb Se Pb Se Pb Se Pb Se Mo B Mo Mo B Mo Mo B Mo Mo B Mo Mo B Mo Mo B Mo Mo B Mo Mo B Mo Mo B Mo Mo B Mo Mo B Mo Mo B Mo Mo B Mo Mo B Mo Mo B Mo Mo B Mo Mo B Mo Mo B Mo Mo B Mo Mo B Mo Mo B Mo Mo B Mo Mo B Mo Mo B Mo Mo B Mo Mo B Mo Mo B Mo Mo B Mo", "substrate_atoms": 66, "positions_from_the_learned_potential_A": [[-4.34, 6.34, 7.62], [-4.35, 9.13, 7.58], [-2.18, 9.23, 9.52], [-2.17, 6.14, 9.55], [-4.34, 6.17, 11.93], [-4.34, 9.18, 11.93], [-2.17, 9.22, 14.01], [-2.17, 6.14, 14.01], [-4.35, 6.14, 16.18], [-4.35, 9.22, 16.18], [-2.17, 9.22, 18.36], [-2.17, 6.14, 18.36], [-4.35, 6.14, 20.53], [-4.35, 9.22, 20.53], [-2.17, 9.22, 22.7], [-2.17, 6.14, 22.7], [-4.37, 6.14, 25.0], [-4.37, 9.22, 25.11], [-2.18, 9.0, 27.17], [-2.18, 6.13, 26.91], [-5.97, 5.19, 30.14], [-6.13, 9.71, 30.59], [0.0, 0.2, 7.62], [-0.0, 2.99, 7.58], [2.17, 3.08, 9.52], [-6.52, 6.14, 9.55], [0.0, 0.03, 11.93], [0.0, 3.04, 11.93], [2.17, 3.07, 14.01], [-6.52, 6.14, 14.01], [0.0, 0.0, 16.18], [0.0, 3.07, 16.18], [2.17, 3.07, 18.36], [-6.52, 6.14, 18.36], [0.0, 0.0, 20.53], [0.0, 3.07, 20.53], [2.17, 3.07, 22.7], [-6.52, 6.14, 22.7], [-4.33, 12.28, 25.05], [0.06, 3.08, 24.99], [-6.57, 9.11, 27.06], [-6.51, 6.22, 27.01], [-0.01, 0.9, 29.54], [-2.24, 3.02, 30.08], [0.0, 6.34, 7.62], [-0.0, 9.13, 7.58], [-2.18, 3.08, 9.52], [2.17, 6.14, 9.55], [0.0, 6.17, 11.93], [0.0, 9.18, 11.93], [-2.17, 3.07, 14.01], [2.17, 6.14, 14.01], [0.0, 6.14, 16.18], [-4.35, 3.07, 16.18], [-2.17, 3.07, 18.36], [2.17, 6.14, 18.36], [0.0, 6.14, 20.53], [-4.35, 3.07, 20.53], [-2.17, 3.07, 22.7], [2.17, 6.14, 22.7], [0.01, 6.16, 24.99], [-0.05, 9.22, 25.03], [-2.17, 3.06, 26.97], [2.17, 6.22, 27.02], [0.19, 5.75, 29.51], [-2.1, 7.62, 30.06], [-5.6, 9.18, 42.82], [0.78, 2.63, 42.54], [1.43, 5.06, 42.38], [-0.64, 3.8, 41.19], [0.07, 1.61, 40.99], [-6.65, 8.95, 40.57], [1.31, 5.02, 39.39], [3.33, 6.25, 39.02], [-0.42, 2.48, 38.8], [1.87, 2.67, 37.57], [2.43, 5.01, 37.28], [0.1, 4.77, 36.99], [-0.49, 2.39, 35.75], [1.56, 3.75, 35.55], [2.03, 6.06, 35.17], [0.01, 4.54, 33.98], [0.5, 2.23, 33.51], [2.53, 3.67, 33.41], [2.05, 5.9, 32.15], [-0.25, 1.18, 32.12], [0.09, 3.4, 31.56], [-1.26, 6.1, 42.82], [-3.56, 5.7, 42.54], [-2.91, 8.13, 42.38], [-4.98, 6.87, 41.19], [-4.28, 4.68, 40.99], [-2.3, 5.88, 40.57], [-3.03, 8.09, 39.39], [-1.02, 9.32, 39.02], [-4.77, 5.56, 38.8], [-2.47, 5.74, 37.57], [-1.92, 8.08, 37.28], [-4.24, 7.84, 36.99], [-4.83, 5.46, 35.76], [-2.78, 6.83, 35.57], [-2.29, 9.14, 35.2], [-4.32, 7.64, 34.02], [-3.85, 5.33, 33.55], [-1.79, 6.76, 33.46], [-2.35, 9.0, 32.16], [-4.57, 4.29, 32.13], [-3.98, 6.63, 31.63], [-1.26, 1.49, 42.82], [0.78, 7.23, 42.54], [-2.91, 3.52, 42.38], [-0.64, 8.41, 41.19], [0.07, 6.21, 40.99], [2.04, 7.41, 40.57], [-3.03, 3.48, 39.39], [-1.02, 4.71, 39.02], [-0.42, 7.09, 38.8], [1.87, 7.28, 37.57], [-1.92, 3.47, 37.28], [-4.24, 3.23, 36.99], [-0.48, 7.0, 35.76], [-2.79, 2.21, 35.55], [-2.31, 4.53, 35.18], [0.02, 9.17, 33.99], [0.51, 6.85, 33.52], [-1.82, 2.13, 33.42], [-2.32, 4.37, 32.18], [-0.25, 5.8, 32.13], [0.21, 8.05, 31.58], [-5.6, 4.57, 42.82], [-3.56, 10.31, 42.54], [-7.26, 6.6, 42.38], [3.71, 5.34, 41.19], [-4.28, 9.29, 40.99], [-2.3, 10.49, 40.57], [-7.38, 6.56, 39.39], [-5.36, 7.78, 39.02], [-4.77, 10.17, 38.8], [-2.47, 10.35, 37.57], [-6.26, 6.54, 37.28], [0.1, 0.16, 36.99], [-4.83, 10.08, 35.77], [-7.13, 5.29, 35.55], [-6.66, 7.6, 35.18], [-4.31, 12.25, 34.0], [-3.85, 9.92, 33.58], [-6.14, 5.25, 33.41], [-6.59, 7.49, 32.11], [-4.56, 8.82, 32.17], [-4.19, 11.07, 31.66]], "relaxed_positions_A": [[-4.34, 6.34, 7.62], [-4.35, 9.13, 7.58], [-2.18, 9.23, 9.52], [-2.17, 6.14, 9.55], [-4.34, 6.17, 11.93], [-4.34, 9.18, 11.93], [-2.17, 9.22, 14.01], [-2.17, 6.14, 14.01], [-4.35, 6.14, 16.18], [-4.35, 9.22, 16.18], [-2.17, 9.22, 18.36], [-2.17, 6.14, 18.36], [-4.35, 6.14, 20.53], [-4.35, 9.22, 20.53], [-2.17, 9.22, 22.7], [-2.17, 6.14, 22.7], [-4.37, 6.11, 24.96], [-4.38, 9.19, 25.08], [-2.2, 8.99, 27.07], [-2.17, 6.1, 26.89], [-5.97, 5.2, 30.08], [-6.14, 9.76, 30.53], [0.0, 0.2, 7.62], [-0.0, 2.99, 7.58], [2.17, 3.08, 9.52], [-6.52, 6.14, 9.55], [0.0, 0.03, 11.93], [0.0, 3.04, 11.93], [2.17, 3.07, 14.01], [-6.52, 6.14, 14.01], [0.0, 0.0, 16.18], [0.0, 3.07, 16.18], [2.17, 3.07, 18.36], [-6.52, 6.14, 18.36], [0.0, 0.0, 20.53], [0.0, 3.07, 20.53], [2.17, 3.07, 22.7], [-6.52, 6.14, 22.7], [-4.35, 12.24, 25.03], [0.07, 3.05, 24.96], [-6.58, 9.06, 27.04], [-6.51, 6.17, 26.99], [-0.03, 0.94, 29.43], [-2.28, 3.01, 29.99], [0.0, 6.34, 7.62], [-0.0, 9.13, 7.58], [-2.18, 3.08, 9.52], [2.17, 6.14, 9.55], [0.0, 6.17, 11.93], [0.0, 9.18, 11.93], [-2.17, 3.07, 14.01], [2.17, 6.14, 14.01], [0.0, 6.14, 16.18], [-4.35, 3.07, 16.18], [-2.17, 3.07, 18.36], [2.17, 6.14, 18.36], [0.0, 6.14, 20.53], [-4.35, 3.07, 20.53], [-2.17, 3.07, 22.7], [2.17, 6.14, 22.7], [0.02, 6.12, 24.97], [-0.06, 9.2, 25.0], [-2.17, 3.04, 26.91], [2.18, 6.18, 27.08], [0.04, 5.76, 29.45], [-2.2, 7.64, 29.98], [-5.62, 9.17, 42.8], [0.76, 2.62, 42.51], [1.41, 5.06, 42.35], [-0.66, 3.8, 41.17], [0.05, 1.6, 40.97], [-6.67, 8.94, 40.55], [1.29, 5.01, 39.36], [3.31, 6.24, 38.99], [-0.44, 2.48, 38.78], [1.85, 2.67, 37.55], [2.41, 5.0, 37.26], [0.08, 4.76, 36.97], [-0.5, 2.4, 35.71], [1.54, 3.75, 35.52], [2.02, 6.06, 35.13], [0.03, 4.6, 33.95], [0.5, 2.27, 33.52], [2.54, 3.71, 33.39], [2.04, 5.93, 32.1], [-0.26, 1.2, 32.07], [0.11, 3.44, 31.6], [-1.28, 6.1, 42.8], [-3.58, 5.69, 42.51], [-2.93, 8.13, 42.35], [-5.0, 6.87, 41.17], [-4.3, 4.67, 40.97], [-2.32, 5.87, 40.55], [-3.05, 8.09, 39.36], [-1.04, 9.31, 38.99], [-4.79, 5.55, 38.78], [-2.49, 5.74, 37.55], [-1.94, 8.07, 37.26], [-4.26, 7.84, 36.97], [-4.84, 5.48, 35.72], [-2.8, 6.83, 35.52], [-2.32, 9.14, 35.16], [-4.3, 7.7, 33.98], [-3.84, 5.37, 33.53], [-1.78, 6.77, 33.41], [-2.29, 9.02, 32.11], [-4.57, 4.31, 32.06], [-3.99, 6.64, 31.62], [-1.28, 1.49, 42.8], [0.76, 7.23, 42.51], [-2.93, 3.52, 42.35], [-0.66, 8.41, 41.17], [0.05, 6.21, 40.97], [2.02, 7.41, 40.55], [-3.05, 3.48, 39.36], [-1.04, 4.71, 38.99], [-0.44, 7.09, 38.78], [1.85, 7.27, 37.55], [-1.94, 3.47, 37.26], [-4.26, 3.23, 36.97], [-0.5, 7.01, 35.72], [-2.81, 2.22, 35.51], [-2.33, 4.52, 35.15], [0.03, 9.22, 33.96], [0.51, 6.89, 33.52], [-1.81, 2.16, 33.38], [-2.34, 4.38, 32.12], [-0.27, 5.81, 32.07], [0.19, 8.09, 31.59], [-5.62, 4.56, 42.8], [-3.58, 10.3, 42.51], [-7.28, 6.59, 42.35], [3.69, 5.33, 41.17], [-4.3, 9.28, 40.97], [-2.32, 10.48, 40.55], [-7.4, 6.55, 39.36], [-5.38, 7.78, 38.99], [-4.79, 10.16, 38.78], [-2.49, 10.35, 37.55], [-6.28, 6.54, 37.26], [0.08, 0.15, 36.97], [-4.84, 10.09, 35.71], [-7.14, 5.29, 35.52], [-6.67, 7.6, 35.13], [-4.3, 12.29, 33.97], [-3.82, 9.98, 33.55], [-6.13, 5.26, 33.36], [-6.64, 7.54, 32.07], [-4.53, 8.91, 32.06], [-4.19, 11.19, 31.61]], "largest_force_eV_per_A": 0.037}, "notes_on_the_results": {"warnings": ["Spin–orbit coupling may close or invert PbSe's gap, so its edges may be out by a few tenths of an eV.", "The joined cell has rearranged, moving an atom of Se in PbSe by 2.8 Å, and another search could end elsewhere.", "The crystals have begun to react or mix, and the values include that. These atoms have lost at least half of their shortest bonds to their own crystal, and are bonded to the other: 1 Pb of PbSe (from Se to B).", "The comparison with measurements had no search of the whole zone, and took every spin–orbit shift from r²SCAN, so it doesn't test how the edges of PbSe are found here."], "why_null": "Values of electron_barrier_eV, hole_barrier_eV and interface_dipole_eV that aren't known to be sound are left out."}, "run_times": ["structure search with the learned potential PET-MAD and D3 (150 atoms): 334 s on 16 vCPUs (Intel Xeon).", "r²SCAN+rVV10 potentials and edges of a bulk crystal in our DFT code (2 atoms): 4 s on 16 vCPUs (AMD EPYC).", "HSE06 band edges of a bulk crystal in our DFT code (2 atoms): 6 s on 16 vCPUs (AMD EPYC).", "r²SCAN+rVV10 relaxation of a slab in our DFT code, 3 runs (66 to 150 atoms): 47 to 858 s each on 16 vCPUs (AMD EPYC, Intel Xeon).", "r²SCAN+rVV10 single point of a slab in our DFT code (150 atoms): 182 s on 60 vCPUs (Intel Xeon).", "r²SCAN+rVV10 single point of a slab in our DFT code, 2 runs (66 to 84 atoms): 111 to 121 s each on 16 vCPUs (AMD EPYC, Intel Xeon).", "HSE06 band edges of PbSe, at listed points and over the zone, in our DFT code (2 atoms): 9 s on 16 vCPUs (Intel Xeon).", "HSE06 band edges of PbSe over the zone, without and with spin–orbit coupling, each started from r²SCAN, in our DFT code (2 atoms): 41 s on 16 vCPUs (Intel Xeon)."]}